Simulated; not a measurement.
{"series": "Selective deposition: Ru(chd)(CO)₃ [tricarbonyl(1,3-cyclohexadiene)ruthenium] on a layer of each inhibitor on methylated amorphous SiO₂ (a model of SiOCH), with 2.8 Si–CH₃ and 1.4 OH per nm²", "what_changes": "the inhibitor", "about": "These values are gathered from the members' own records, and the series may have further members that aren't given here. A pair of members is compared in the methods that have both. The methods disagree on it if two put it in opposite orders, each by more than any stated margin, and it's otherwise too close to tell if one is within that margin. Signs are counted likewise. A percentage is null where the mean size is within the margin. Agreement between methods doesn't show that they're right.", "quantities": [{"quantity": "the whole precursor's adsorption energy on the full layer, in eV", "methods_and_checks": ["Plane-wave PAW DFT on slabs in the DFT code. Learned potentials proposed the structures, r²SCAN+rVV10 converged them, and any other method is a single point on those. Energies have no zero-point terms. Each member has the fastest of its searched reactions, by transition-state theory at 250 °C and 10 Pa, so the sort can change along the series. A product can fall back until its by-product leaves, or until a further step uses it up, which is assumed to take a second. An H atom that splits off an arriving molecule on a metal is assumed not to return. The layer is one packing in a small periodic cell, on an ideal slab, and a missing molecule repeats in every cell. A real layer has a range of gaps, and boundaries and dirt, and can spread aside to make room. A co-reactant can also change it, as by hydrolysing a silane's remaining ligands. So these numbers don't say whether a real film grows. No barrier in a layer has been checked against a measurement. Forty cases on layers were searched again, from another seed and with twice the effort. In r²SCAN+rVV10, 76 bound states moved by 0.06 eV on average (5% of the binding), and three were lower by 0.2 to 0.9 eV. 126 reactions' tops moved by 0.15 eV (13% of their mean distance from the gas's level): 12 were lower by 0.2 to 1.3 eV, and 14 higher by 0.2 to 1.0. So the fastest rate at 250 °C moved over a hundredfold on 17 of 75 faces. Both searches share their potentials and their rules for sites, and can miss the same path. These are calculated steps on ideal slabs, and no forecast of whether or where a film grows, even where the methods agree. A rule that we built on such steps called 22 of 50 published cases of selective deposition rightly (44%), where always saying “no selectivity” gets 25."], "members": [{"member": "AcOH [acetic acid]", "r²SCAN+rVV10": -0.59, "rev-vdW-DF2": -0.5, "optB88-vdW": -0.77, "HSE06-D3(BJ)": -0.66, "ωB97M-V": -0.63}, {"member": "BuPO₃H₂ [butylphosphonic acid]", "r²SCAN+rVV10": -0.68, "rev-vdW-DF2": -0.6, "optB88-vdW": -0.89, "HSE06-D3(BJ)": -0.75, "ωB97M-V": -0.75}, {"member": "SiMe₂(NMe₂)₂ [bis(dimethylamino)dimethylsilane]", "r²SCAN+rVV10": -0.63, "rev-vdW-DF2": -0.55, "optB88-vdW": -0.83, "HSE06-D3(BJ)": -0.7, "ωB97M-V": -0.7}, {"member": "SiMe₃(NMe₂) [(dimethylamino)trimethylsilane]", "r²SCAN+rVV10": -0.65, "rev-vdW-DF2": -0.58, "optB88-vdW": -0.84, "HSE06-D3(BJ)": -0.7, "ωB97M-V": -0.7}], "agreement": {"margin": 0.1, "all methods": {"on_each_member's_sign": {"agree": 4, "disagree": 0}, "on_each_pair's_order": {"agree": 0, "disagree": 0, "too_close_to_tell": 6}}, "rev-vdW-DF2 against r²SCAN+rVV10": {"on_each_member's_sign": {"agree": 4, "disagree": 0}, "on_each_pair's_order": {"agree": 0, "disagree": 0, "too_close_to_tell": 6}, "mean_difference": 0.08, "mean_absolute_difference_as_percent_of_the_mean_size": 12.5, "mean_absolute_difference_in_changes_between_members_as_percent_of_their_mean_size": null}, "optB88-vdW against r²SCAN+rVV10": {"on_each_member's_sign": {"agree": 4, "disagree": 0}, "on_each_pair's_order": {"agree": 0, "disagree": 0, "too_close_to_tell": 6}, "mean_difference": -0.195, "mean_absolute_difference_as_percent_of_the_mean_size": 30.6, "mean_absolute_difference_in_changes_between_members_as_percent_of_their_mean_size": null}, "HSE06-D3(BJ) against r²SCAN+rVV10": {"on_each_member's_sign": {"agree": 4, "disagree": 0}, "on_each_pair's_order": {"agree": 0, "disagree": 0, "too_close_to_tell": 6}, "mean_difference": -0.065, "mean_absolute_difference_as_percent_of_the_mean_size": 10.2, "mean_absolute_difference_in_changes_between_members_as_percent_of_their_mean_size": null}, "ωB97M-V against r²SCAN+rVV10": {"on_each_member's_sign": {"agree": 4, "disagree": 0}, "on_each_pair's_order": {"agree": 0, "disagree": 0, "too_close_to_tell": 6}, "mean_difference": -0.0575, "mean_absolute_difference_as_percent_of_the_mean_size": 9.0, "mean_absolute_difference_in_changes_between_members_as_percent_of_their_mean_size": null}}}, {"quantity": "the energy of the fastest reaction's top on the full layer, from the reactants, in eV", "methods_and_checks": ["Plane-wave PAW DFT on slabs in the DFT code. Learned potentials proposed the structures, r²SCAN+rVV10 converged them, and any other method is a single point on those. Energies have no zero-point terms. Each member has the fastest of its searched reactions, by transition-state theory at 250 °C and 10 Pa, so the sort can change along the series. A product can fall back until its by-product leaves, or until a further step uses it up, which is assumed to take a second. An H atom that splits off an arriving molecule on a metal is assumed not to return. The layer is one packing in a small periodic cell, on an ideal slab, and a missing molecule repeats in every cell. A real layer has a range of gaps, and boundaries and dirt, and can spread aside to make room. A co-reactant can also change it, as by hydrolysing a silane's remaining ligands. So these numbers don't say whether a real film grows. No barrier in a layer has been checked against a measurement. Forty cases on layers were searched again, from another seed and with twice the effort. In r²SCAN+rVV10, 76 bound states moved by 0.06 eV on average (5% of the binding), and three were lower by 0.2 to 0.9 eV. 126 reactions' tops moved by 0.15 eV (13% of their mean distance from the gas's level): 12 were lower by 0.2 to 1.3 eV, and 14 higher by 0.2 to 1.0. So the fastest rate at 250 °C moved over a hundredfold on 17 of 75 faces. Both searches share their potentials and their rules for sites, and can miss the same path. These are calculated steps on ideal slabs, and no forecast of whether or where a film grows, even where the methods agree. A rule that we built on such steps called 22 of 50 published cases of selective deposition rightly (44%), where always saying “no selectivity” gets 25."], "members": [{"member": "AcOH [acetic acid]", "note": "Ru(chd)(CO)₃ → Ru(chd)(CO)₂* + CO.", "r²SCAN+rVV10": 0.94, "rev-vdW-DF2": 1.02, "optB88-vdW": 0.69, "HSE06-D3(BJ)": 0.93, "ωB97M-V": 0.76}, {"member": "BuPO₃H₂ [butylphosphonic acid]", "note": "[C₄H₁₀O₃P]* + Ru(chd)(CO)₃ → [C₄H₁₀O₃P]Ru(chd)(CO)₂* + CO, where the inhibitor's group is in square brackets.", "r²SCAN+rVV10": 1.91, "rev-vdW-DF2": 1.89, "optB88-vdW": 1.53, "HSE06-D3(BJ)": 1.86, "ωB97M-V": 1.75}, {"member": "SiMe₂(NMe₂)₂ [bis(dimethylamino)dimethylsilane]", "note": "[C₄H₁₂NSi]* + Ru(chd)(CO)₃ → [C₄H₁₂NSi]Ru(chd)(CO)₂* + CO, where the inhibitor's group is in square brackets.", "r²SCAN+rVV10": 1.28, "rev-vdW-DF2": 1.31, "optB88-vdW": 1.04, "HSE06-D3(BJ)": 1.27, "ωB97M-V": 1.11}, {"member": "SiMe₃(NMe₂) [(dimethylamino)trimethylsilane]", "note": "Ru(chd)(CO)₃ → Ru(chd)(CO)₂* + CO. Its product has no bond to the surface, and may desorb.", "r²SCAN+rVV10": 1.06, "rev-vdW-DF2": 1.17, "optB88-vdW": 0.81, "HSE06-D3(BJ)": 1.04, "ωB97M-V": 0.77}], "agreement": {"margin": 0.1, "all methods": {"on_each_member's_sign": {"agree": 4, "disagree": 0}, "on_each_pair's_order": {"agree": 5, "disagree": 0, "too_close_to_tell": 1}}, "rev-vdW-DF2 against r²SCAN+rVV10": {"on_each_member's_sign": {"agree": 4, "disagree": 0}, "on_each_pair's_order": {"agree": 6, "disagree": 0}, "mean_difference": 0.05, "mean_absolute_difference_as_percent_of_the_mean_size": 4.6, "mean_absolute_difference_in_changes_between_members_as_percent_of_their_mean_size": 14.1}, "optB88-vdW against r²SCAN+rVV10": {"on_each_member's_sign": {"agree": 4, "disagree": 0}, "on_each_pair's_order": {"agree": 6, "disagree": 0}, "mean_difference": -0.28, "mean_absolute_difference_as_percent_of_the_mean_size": 21.6, "mean_absolute_difference_in_changes_between_members_as_percent_of_their_mean_size": 13.4}, "HSE06-D3(BJ) against r²SCAN+rVV10": {"on_each_member's_sign": {"agree": 4, "disagree": 0}, "on_each_pair's_order": {"agree": 6, "disagree": 0}, "mean_difference": -0.0225, "mean_absolute_difference_as_percent_of_the_mean_size": 1.7, "mean_absolute_difference_in_changes_between_members_as_percent_of_their_mean_size": 4.2}, "ωB97M-V against r²SCAN+rVV10": {"on_each_member's_sign": {"agree": 4, "disagree": 0}, "on_each_pair's_order": {"agree": 5, "disagree": 0, "too_close_to_tell": 1}, "mean_difference": -0.2, "mean_absolute_difference_as_percent_of_the_mean_size": 15.4, "mean_absolute_difference_in_changes_between_members_as_percent_of_their_mean_size": 12.8}}}]}